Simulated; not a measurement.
{"formula": "Ni2IrSe4", "space_group": "Imma", "property": "plasma frequency and Fermi velocity", "method": {"name": "r²SCAN", "program": "The DFT code and BoltzTraP2 26.3.1", "known_error": "In our tests on 28 metals, its plasma frequencies missed the measured ones by 13% in the median and were mostly too high, most of all in the magnets Fe and FeSn, at 1.7 and 2.6 times the measured."}, "notes": ["BoltzTraP2 interpolated the bands from 343 irreducible k-points. The sums over the Fermi surface are at 300 K, without spin–orbit coupling. The plasma frequency is Drude's, unscreened. All electrons are taken to have one mean free path λ, which isn't calculated. Correlations that make electrons heavier are left out.", "These are the figures of the magnetic order that is given, and can change much with that order.", "The remaining notes are on the crystal's structure and ground state.", "Without a U, r²SCAN can turn an insulating sulfide or selenide with moments into a metal, as r²SCAN did GaV₄S₈ in our tests, though most such metals had no gap in HSE06 either."], "caution": "The crystal's structure or ground state is in some doubt; see the notes after the results.", "structure": {"cell": {"a": 7.06, "b": 7.24, "c": 10.092}, "sites": [["Ni", "4c", 0.25, 0.25, 0.25], ["Ni", "4e", 0, 0.25, 0.6289], ["Ir", "4a", 0, 0, 0], ["Se", "8h", 0, 0.016, 0.2455], ["Se", "8i", 0.2382, 0.25, 0.0096]], "relaxed_in": "r²SCAN", "starting_structure": "a guess, made by putting other elements into a known structure and scaling its cell"}, "values": {"plasma_frequency_eV": 2.52, "rms_fermi_velocity_1e5_m_per_s": 2.83, "resistivity_times_mean_free_path_1e-16_ohm_m2": 24.0, "lowest_plasma_frequency_eV": 2.19, "highest_plasma_frequency_eV": 3.02, "resistivity_times_mean_free_path_along_best_axis_1e-16_ohm_m2": 16.7, "resistivity_times_mean_free_path_along_worst_axis_1e-16_ohm_m2": 31.1, "spin_polarisation_of_current_percent": -24}, "ground_state": {"method": "r²SCAN", "program": "dft", "energy_above_hull_meV_per_atom": 15, "magnetic_order": "ferrimagnetic"}, "notes_on_the_results": {"notes": ["The plasma frequency is 3.02 eV along b, 2.27 along a and 2.19 along c, with a root mean square of 2.52.", "The resistivity times λ is 16.7 × 10⁻¹⁶ Ω m² along b, 30.3 along a and 31.1 along c, with a harmonic mean of 24.0.", "The mean plasma frequency is 1.56 eV for the majority spin and 1.98 eV for the minority spin, which add in squares. In these sums the two spins have 0.27 and 0.29 states per eV and atom, with root-mean-square velocities of 2.51 and 3.09 × 10⁵ m/s. With one relaxation time, the current's spin polarisation is 24%, in favour of the minority spin.", "The remaining notes are on the crystal's structure and ground state.", "DFT often gives a metal weak moments that the real one lacks, so this one's may not be real."]}, "run_times": {"this_property": ["r²SCAN single point with band energies, 5 runs (14 atoms, 384 k-points, spin-polarised): from 65 s (bands at 58 k-points) to 3.5 min (bands at 320 k-points) on 16 vCPUs (Intel Xeon), summing to 10 min.", "BoltzTraP2, band interpolation and Boltzmann transport, 3 runs (14 atoms): from 4 s (14 bands, 58 irreducible k-points) to 6 s (13 bands, 343 irreducible k-points) on 4 vCPUs (AMD EPYC), summing to 14 s.", "Together these used 2.8 vCPU-hours."]}}